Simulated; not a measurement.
{"material": "amorphous La₅₉Al₂₂Si₁₉ oxide", "family": "silicate, aluminate and oxynitride glasses", "design": {"Al": 22, "Mg": 0, "Sr": 0, "La": 59, "Y": 0, "Sc": 0, "Ta": 0, "Ti": 0, "nitrogen": 0}, "nominal_atomic_percent": {"La": 22.74, "Al": 8.48, "Si": 7.32, "O": 61.46}, "method": "One small cell of this glass, which a learned potential quenched from the melt. r²SCAN in the DFT code relaxed the atoms without spin, in a cell whose volume the potential had set, and HSE06 was run on the result. A gap lies between a cell's highest filled and lowest empty levels at Γ, so tail and defect states count. The formation energy is from the elements' crystals and O₂ and N₂ molecules, with no correction. The quench is many orders of magnitude faster than any real melt's, and the glass has no hydrogen or pores, so a deposited film may be denser or lighter. This composition may crystallise or unmix when it is really melted.", "check_against_measurements": "None of these values has been checked against measurements.", "atoms_in_the_cell": {"Al": 7, "La": 19, "O": 51, "Si": 6}, "shows_crystalline_order": false, "formation_energy_ev_per_atom": -3.449, "r2scan_gap_ev": 4.275, "hse06_gap_ev": 5.391, "relaxation": {"converged": true, "steps": 6, "energy_change_ev": -0.096, "largest_force_left_ev_per_angstrom": 0.032}, "structure_from_the_learned_potential": {"cubic_cell_side_angstrom": 10.788, "positions_angstrom": {"Al": [[4.156, 1.157, 3.61], [10.657, 10.138, 6.221], [0.903, 3.025, 9.406], [0.355, 7.678, 8.303], [5.814, 10.616, 5.295], [0.064, 0.576, 0.547], [9.79, 8.308, 3.48]], "La": [[1.938, 10.32, 8.899], [8.163, 0.212, 8.373], [9.521, 5.105, 2.856], [2.945, 4.606, 3.218], [6.55, 4.163, 7.917], [5.544, 5.479, 0.765], [9.756, 3.069, 6.658], [1.668, 7.649, 0.817], [6.664, 7.674, 3.332], [2.832, 5.581, 8.284], [2.478, 2.015, 6.137], [4.189, 2.284, 10.749], [6.359, 3.566, 3.98], [8.672, 0.689, 3.774], [8.854, 8.708, 0.339], [8.206, 7.579, 6.669], [8.32, 2.611, 0.234], [2.456, 8.782, 4.876], [5.36, 8.454, 9.684]], "O": [[6.558, 7.838, 0.914], [8.593, 9.361, 2.685], [10.2, 6.959, 9.626], [3.291, 6.181, 1.504], [0.597, 6.689, 6.879], [2.51, 3.668, 9.781], [6.768, 9.16, 5.204], [4.19, 2.732, 4.489], [4.857, 5.832, 4.281], [0.031, 1.956, 4.706], [1.455, 6.396, 4.334], [4.147, 9.794, 8.079], [2.069, 0.696, 0.518], [7.568, 8.756, 8.803], [8.934, 0.277, 0.058], [0.344, 9.67, 10.734], [6.34, 6.398, 6.372], [1.916, 7.822, 9.054], [8.465, 5.561, 8.256], [4.83, 6.214, 9.386], [2.282, 1.455, 3.532], [6.134, 3.551, 10.242], [10.697, 0.969, 2.296], [0.8, 3.555, 2.711], [4.593, 3.608, 1.85], [10.381, 7.403, 2.058], [3.464, 9.393, 0.121], [4.086, 10.602, 4.845], [8.731, 7.169, 4.304], [9.055, 4.926, 0.103], [10.113, 4.999, 5.231], [8.321, 2.797, 2.682], [10.732, 2.176, 10.575], [8.304, 2.508, 8.564], [4.466, 4.703, 6.758], [0.014, 4.487, 8.859], [7.189, 5.472, 2.611], [9.26, 0.42, 6.256], [4.242, 0.525, 1.924], [7.573, 3.444, 5.92], [1.59, 10.456, 6.425], [2.363, 9.377, 2.455], [10.373, 9.141, 7.701], [6.039, 0.532, 6.913], [0.923, 1.976, 7.975], [1.698, 4.384, 6.146], [3.673, 7.18, 6.287], [6.216, 0.99, 3.992], [5.833, 0.463, 9.522], [10.684, 9.216, 4.701], [3.835, 1.582, 8.167]], "Si": [[4.961, 0.416, 8.14], [9.583, 5.425, 9.444], [0.775, 5.637, 5.613], [3.011, 10.39, 1.35], [0.778, 2.004, 3.244], [4.804, 6.081, 5.905]]}}, "structure_relaxed_by_dft": {"cubic_cell_side_angstrom": 10.788, "positions_angstrom": {"Al": [[4.168, 1.145, 3.612], [10.654, 10.163, 6.21], [0.924, 3.016, 9.414], [0.356, 7.695, 8.288], [5.831, 10.612, 5.291], [0.071, 0.58, 0.555], [9.778, 8.316, 3.469]], "La": [[1.962, 10.343, 8.902], [8.148, 0.217, 8.366], [9.491, 5.108, 2.871], [2.912, 4.6, 3.211], [6.547, 4.154, 7.938], [5.528, 5.467, 0.771], [9.758, 3.088, 6.681], [1.672, 7.658, 0.81], [6.654, 7.686, 3.326], [2.839, 5.585, 8.27], [2.484, 2.051, 6.136], [4.207, 2.267, 10.769], [6.355, 3.56, 4.007], [8.679, 0.696, 3.788], [8.829, 8.702, 0.331], [8.204, 7.562, 6.678], [8.342, 2.618, 0.234], [2.439, 8.771, 4.892], [5.36, 8.447, 9.659]], "O": [[6.563, 7.838, 0.884], [8.575, 9.362, 2.677], [10.192, 6.97, 9.6], [3.259, 6.168, 1.517], [0.581, 6.689, 6.873], [2.54, 3.662, 9.745], [6.827, 9.181, 5.254], [4.222, 2.682, 4.557], [4.842, 5.848, 4.275], [0.047, 1.952, 4.717], [1.439, 6.415, 4.342], [4.161, 9.776, 8.044], [2.084, 0.721, 0.529], [7.565, 8.74, 8.81], [8.94, 0.28, 0.04], [0.364, 9.683, 10.723], [6.327, 6.409, 6.371], [1.922, 7.826, 9.036], [8.493, 5.54, 8.234], [4.825, 6.191, 9.374], [2.3, 1.514, 3.52], [6.128, 3.541, 10.254], [10.701, 0.955, 2.31], [0.761, 3.555, 2.71], [4.601, 3.585, 1.884], [10.38, 7.406, 2.058], [3.45, 9.396, 0.125], [4.111, 10.541, 4.804], [8.718, 7.174, 4.294], [9.064, 4.936, 0.09], [10.108, 5.005, 5.228], [8.318, 2.812, 2.703], [10.751, 2.188, 10.597], [8.311, 2.51, 8.597], [4.474, 4.692, 6.742], [0.03, 4.48, 8.869], [7.173, 5.486, 2.625], [9.264, 0.451, 6.261], [4.256, 0.499, 1.932], [7.573, 3.428, 5.942], [1.597, 10.451, 6.403], [2.351, 9.388, 2.455], [10.364, 9.154, 7.683], [6.006, 0.57, 6.898], [0.915, 1.946, 7.994], [1.694, 4.396, 6.127], [3.671, 7.17, 6.286], [6.24, 0.977, 3.986], [5.832, 0.448, 9.5], [10.657, 9.228, 4.698], [3.796, 1.537, 8.195]], "Si": [[4.951, 0.404, 8.13], [9.601, 5.428, 9.434], [0.761, 5.644, 5.605], [3.008, 10.398, 1.352], [0.773, 2.009, 3.248], [4.797, 6.072, 5.893]]}}, "run_times": ["a learned potential's quench at 7 K/ps in LAMMPS, 4 melts to a run, 4 runs (397 to 402 atoms): 2,365 to 2,441 s each on 4 vCPUs (Intel Xeon).", "a learned potential's quench of 6 small cells in LAMMPS (83 atoms): 297 s on 4 vCPUs (AMD EPYC).", "r²SCAN relaxation, 6 runs (78 to 83 atoms): 31 to 94 s each on 16 vCPUs (AMD EPYC, Intel Xeon).", "r²SCAN single point, 6 runs (78 to 83 atoms): 7 to 15 s each on 16 vCPUs (AMD EPYC, Intel Xeon).", "HSE06 single point, 6 runs (78 to 83 atoms): 17 to 52 s each on 16 vCPUs (AMD EPYC, Intel Xeon)."]}